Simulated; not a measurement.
{"formula": "V6MnAl", "space_group": "Pm-3", "property": "plasma frequency and Fermi velocity", "method": {"name": "r²SCAN", "program": "The DFT code and BoltzTraP2 26.3.1", "known_error": "In our tests on 28 metals, its plasma frequencies missed the measured ones by 13% in the median and were mostly too high, most of all in the magnets Fe and FeSn, at 1.7 and 2.6 times the measured."}, "notes": ["BoltzTraP2 interpolated the bands from 791 irreducible k-points. The sums over the Fermi surface are at 300 K, without spin–orbit coupling. The plasma frequency is Drude's, unscreened. All electrons are taken to have one mean free path λ, which isn't calculated. Correlations that make electrons heavier are left out.", "These are the figures of the magnetic order that is given, and can change much with that order.", "The remaining notes are on the crystal's structure and ground state.", "r²SCAN can give a metal moments that are too large, or that the real one lacks, and can choose the wrong order."], "values": {"plasma_frequency_eV": 2.32, "rms_fermi_velocity_1e5_m_per_s": 2.44, "resistivity_times_mean_free_path_1e-16_ohm_m2": 24.4, "spin_polarisation_of_current_percent": -59}, "structure": {"cell": {"a": 4.74}, "sites": [["V", "6f", 0.2442, 0, 0.5], ["Mn", "1a", 0, 0, 0], ["Al", "1b", 0.5, 0.5, 0.5]], "relaxed_in": "r²SCAN", "starting_structure": "a guess, made by putting other elements into a known structure and scaling its cell"}, "ground_state": {"method": "r²SCAN", "program": "dft", "energy_above_hull_meV_per_atom": 54, "magnetic_order": "ferrimagnetic"}, "notes_on_the_results": {"notes": ["The mean plasma frequency is 1.05 eV for the majority spin and 2.07 eV for the minority spin, which add in squares. In these sums the two spins have 0.21 and 0.25 states per eV and atom, with root-mean-square velocities of 1.63 and 2.96 × 10⁵ m/s. With one relaxation time, the current's spin polarisation is 59%, in favour of the minority spin."]}, "run_times": {"this_property": ["r²SCAN single point with band energies (8 atoms, 864 k-points, bands at 48 k-points, spin-polarised): 22 s on 4 vCPUs (AMD EPYC).", "r²SCAN single point with band energies, 6 runs (8 atoms, 864 k-points, spin-polarised): from 11 s (bands at 121 k-points) to 31 s (bands at 320 k-points) on 16 vCPUs, summing to 1.9 min.", "BoltzTraP2, band interpolation and Boltzmann transport, 4 runs (8 atoms, 18 bands): from 6 s (48 irreducible k-points) to 11 s (791 irreducible k-points) on 4 vCPUs (Intel Xeon), summing to 30 s.", "Together these used 35 vCPU-minutes."]}}